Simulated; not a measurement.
{"formula": "Mg2RhH5", "space_group": "P4/nmm", "property": "effective masses", "method": {"name": "r²SCAN without spin–orbit coupling or phonons, as the bare bands' conductivity masses, averaged over each edge's carriers at 300 K", "program": "The DFT code and BoltzTraP2 26.3.1", "known_error": "We have no test on the edges of a gap that may lie between d levels, whose masses depend strongly on the functional."}, "notes": ["A carrier's mass is the harmonic mean over directions.", "The distance to the next band is the least at one k-point, among the states within 0.1 eV of the edge."], "caution": "Some of these results are doubtful; see the notes after them.", "values": {"electron_mass_mₑ": 0.5, "electron_masses_by_direction_mₑ": {"in the ab plane": 0.65, "along c": 0.35}, "electron_density_of_states_mass_mₑ": 0.95, "effective_density_of_conduction_states_at_300_K_per_cm3": 2.3e+19, "conduction_bottom_at": "M", "distance_to_the_next_conduction_band_eV": 0.0, "hole_mass_mₑ": 2.6, "hole_masses_by_direction_mₑ": {"in the ab plane": 2.7, "along c": 2.5}, "hole_density_of_states_mass_mₑ": 4.6, "effective_density_of_valence_states_at_300_K_per_cm3": 2.5e+20, "valence_top_at": "Γ", "distance_to_the_next_valence_band_eV": 2.0}, "structure": {"origin_choice": 2, "cell": {"a": 4.571, "c": 6.825}, "sites": [["Mg", "2a", 0.75, 0.25, 0], ["Mg", "2b", 0.75, 0.25, 0.5], ["Rh", "2c", 0.25, 0.25, 0.2447], ["H", "2c", 0.25, 0.25, 0.9973], ["H", "8j", 0.0019, 0.0019, 0.7284]], "relaxed_in": "r²SCAN", "starting_structure": "a guess, made by putting other elements into another crystal's structure, and relaxing or resizing it with learned potentials"}, "ground_state": {"method": "r²SCAN", "program": "dft", "energy_above_hull_meV_per_atom": 0, "magnetic_order": "none"}, "notes_on_the_results": {"notes": ["Two bands meet at the conduction bottom, to within 5 meV.", "The gap of these bands, 0.73 eV, is well under HSE06's with spin–orbit coupling, 1.29, but HSE06 can overstate the gaps of such compounds, so either may be the nearer.", "The remaining notes are on the crystal's structure and ground state.", "Learned potentials relaxed some other structures of this formula and put them higher, and DFT didn't calculate them, so one may still be lower.", "At its size, the gap in r²SCAN is typically 20 to 40% too narrow, by our tests, and can be under half the real one."]}, "run_times": {"this_property": ["r²SCAN single point with band energies, 2 runs (16 atoms, 150 k-points): 6 s (bands at 1 k-point) and 7 s (bands at 50 k-points) on 4 vCPUs (AMD EPYC).", "r²SCAN single point with band energies, 5 runs (16 atoms, 150 k-points): from 5 s (bands at 253 k-points) to 7 s (bands at 320 k-points) on 16 vCPUs (AMD EPYC), summing to 31 s.", "BoltzTraP2, band interpolation and Boltzmann transport (16 atoms, 3 bands, 553 irreducible k-points): 19 s on 4 vCPUs (Intel Xeon).", "Together these used 10 vCPU-minutes."]}}